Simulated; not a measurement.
{"material": "amorphous Sb₁₈As₉S₇₃", "family": "chalcogenide glasses", "design": {"Ge": 0, "As": 9, "Sb": 18, "Si": 0, "Ga": 0, "chalcogens": {"S": 100}}, "nominal_atomic_percent": {"Sb": 18, "As": 9, "S": 73.0}, "method": "One small cell of this glass. Two learned potentials were used, both NEPs fitted to r²SCAN-D3. The second is the first, fitted further with 1,739 structures of Sb with S, Se or Te. The second quenched this cell from the melt, at the density of its own larger glasses. The first's quench, which is also among the runs, only gave the glass's own record its density. r²SCAN-D3 in the DFT code relaxed the atoms without spin, with the volume held, and HSE06 was run on the result. A gap lies between a cell's highest filled and lowest empty levels at Γ. The gap without tail states leaves about four orbitals per hundred atoms out of each band. The formation energy is from the elements' crystals, with no correction. The quench is many orders of magnitude faster than any real melt's, and the glass has no hydrogen or pores, so a deposited film may be denser or lighter. This composition may crystallise or unmix when it is really melted. The potentials' structures are approximate, which can leave the gaps a little too narrow, and the second's haven't been compared with measurements. No glass with Sb and without Ge was compared with measurements.", "check_against_measurements": "None of these values has been checked against measurements.", "atoms_in_the_cell": {"As": 7, "S": 59, "Sb": 15}, "shows_crystalline_order": false, "formation_energy_ev_per_atom": -0.075, "r2scan_gap_ev": null, "r2scan_gap_without_tail_states_ev": 2.057, "hse06_gap_ev": null, "hse06_gap_without_tail_states_ev": 2.644, "relaxation": {"converged": true, "largest_force_left_ev_per_angstrom": 0.024}, "structure_from_the_learned_potential": {"cubic_cell_side_angstrom": 13.024, "positions_angstrom": {"As": [[4.825, 2.42, 5.762], [0.48, 6.815, 8.032], [6.498, 11.521, 8.393], [9.753, 9.585, 4.438], [2.358, 9.694, 3.413], [7.777, 3.397, 8.26], [3.331, 12.451, 7.51]], "S": [[9.954, 9.988, 2.231], [10.074, 6.562, 12.673], [1.006, 7.188, 2.244], [1.171, 4.823, 7.102], [8.434, 11.963, 9.443], [11.107, 11.563, 12.037], [3.636, 3.511, 9.266], [7.227, 1.581, 12.925], [5.784, 4.527, 6.076], [2.019, 1.248, 6.851], [10.969, 12.444, 4.528], [2.158, 9.84, 10.917], [0.097, 11.69, 2.453], [8.058, 7.401, 6.893], [10.729, 7.558, 4.492], [8.474, 8.606, 1.731], [10.706, 5.072, 6.987], [11.823, 12.473, 8.626], [4.229, 8.819, 2.619], [3.368, 2.973, 3.998], [6.588, 1.55, 7.895], [11.596, 10.709, 5.348], [12.472, 1.731, 11.37], [0.244, 2.521, 2.28], [1.521, 6.403, 9.975], [11.357, 6.209, 8.566], [0.599, 0.562, 5.573], [7.42, 4.984, 1.188], [6.123, 11.779, 1.875], [1.941, 7.022, 0.469], [4.285, 5.831, 6.45], [7.452, 8.265, 3.458], [9.625, 2.51, 9.278], [2.816, 12.012, 0.632], [9.712, 2.2, 5.748], [5.812, 11.593, 11.472], [8.999, 3.869, 1.917], [6.118, 9.328, 8.867], [0.342, 2.82, 9.959], [7.092, 3.953, 10.388], [9.553, 0.212, 5.95], [3.296, 12.952, 9.664], [2.642, 9.499, 8.972], [10.695, 9.825, 11.039], [4.439, 5.446, 12.21], [3.266, 11.581, 4.247], [7.101, 11.006, 6.241], [1.232, 10.767, 0.969], [6.41, 1.598, 4.397], [8.985, 6.949, 10.824], [0.793, 5.075, 5.109], [2.377, 8.406, 5.331], [3.589, 1.879, 12.41], [10.632, 0.825, 1.116], [11.796, 5.707, 12.212], [1.687, 10.826, 7.741], [5.88, 4.72, 2.49], [11.396, 1.974, 2.643], [7.143, 7.429, 11.413]], "Sb": [[0.032, 12.403, 10.744], [10.286, 10.55, 8.674], [9.47, 2.611, 12.846], [1.713, 0.377, 3.335], [2.581, 3.898, 11.483], [11.402, 2.737, 7.592], [5.006, 1.696, 10.25], [8.595, 6.349, 4.742], [0.376, 7.845, 11.671], [4.684, 10.359, 0.468], [5.174, 2.319, 2.389], [6.064, 8.743, 6.447], [7.631, 12.167, 13.0], [5.55, 5.871, 10.112], [2.822, 6.248, 4.224]]}}, "structure_relaxed_by_dft": {"cubic_cell_side_angstrom": 13.024, "positions_angstrom": {"As": [[5.421, 2.165, 5.662], [0.243, 6.84, 8.226], [6.466, 11.429, 8.393], [10.047, 9.458, 4.441], [1.991, 9.116, 3.556], [7.985, 3.378, 7.978], [3.24, 12.366, 7.465]], "S": [[9.592, 9.681, 2.18], [10.348, 7.119, 12.744], [1.063, 7.576, 1.932], [1.419, 4.97, 7.492], [8.351, 12.306, 9.328], [10.913, 11.656, 11.959], [3.682, 3.755, 9.728], [7.285, 1.395, 0.026], [6.113, 4.357, 5.418], [1.754, 1.05, 6.879], [10.7, 12.467, 3.9], [3.427, 9.268, 10.321], [0.344, 12.994, 1.462], [8.414, 7.284, 7.137], [11.123, 7.51, 4.581], [8.223, 8.107, 2.031], [10.927, 4.845, 6.961], [11.849, 12.447, 8.534], [4.172, 8.912, 3.083], [3.819, 3.087, 2.992], [6.498, 1.62, 7.596], [11.862, 10.85, 4.421], [12.293, 1.793, 11.461], [0.418, 3.382, 2.249], [0.944, 6.514, 10.355], [11.268, 5.821, 8.714], [0.488, 0.653, 5.347], [6.063, 5.347, 2.105], [6.313, 11.417, 1.994], [2.36, 7.438, 0.352], [4.489, 5.309, 6.217], [7.447, 7.831, 3.909], [9.564, 2.448, 9.312], [2.678, 11.148, 0.096], [9.923, 2.009, 5.771], [5.472, 11.764, 11.533], [7.711, 4.182, 2.444], [6.595, 9.281, 9.085], [0.461, 2.938, 10.257], [7.168, 4.157, 9.927], [9.624, 0.008, 5.595], [2.993, 0.173, 9.527], [2.981, 9.085, 8.321], [10.701, 9.936, 10.868], [5.661, 6.089, 11.994], [3.417, 12.669, 3.608], [7.037, 10.912, 6.239], [1.035, 11.101, 1.377], [6.761, 1.134, 4.18], [9.059, 6.653, 11.242], [1.019, 4.595, 5.513], [2.103, 7.833, 5.375], [3.155, 1.517, 12.471], [10.318, 2.161, 1.711], [10.9, 5.459, 0.852], [1.735, 10.618, 7.747], [4.596, 4.148, 1.344], [11.585, 3.189, 2.978], [7.174, 7.46, 11.728]], "Sb": [[12.92, 12.499, 10.798], [10.057, 10.749, 8.598], [9.058, 3.833, 0.345], [1.64, 1.219, 3.197], [2.308, 3.723, 11.752], [11.413, 2.461, 7.722], [4.964, 1.121, 10.798], [9.047, 6.19, 5.036], [1.287, 8.714, 11.471], [4.709, 9.829, 0.866], [5.224, 0.83, 2.268], [6.353, 8.591, 6.72], [7.562, 12.075, 12.804], [5.27, 5.641, 9.579], [2.89, 5.731, 4.315]]}}, "notes_on_the_results": {"why_null": "Values of r2scan_gap_ev and hse06_gap_ev that aren't known to be sound are left out."}, "run_times": ["the first learned potential's quench at 0.5 K/ps in LAMMPS, 4 melts to a run, 4 runs (400 atoms): 5,301 to 6,428 s each on 4 vCPUs (AMD EPYC).", "the second learned potential's quench at 0.5 K/ps in LAMMPS, 16 melts to a run: 8,603 s on 16 vCPUs (AMD EPYC).", "the second learned potential's quench of small cells in LAMMPS, 6 cells to a run: 139 s on 8 vCPUs (AMD EPYC).", "r²SCAN-D3 relaxation of the atoms in the DFT code, 6 cells to a run: 548 s on 16 vCPUs (Intel Xeon).", "HSE06 single point, 6 cells to a run: 237 s on 16 vCPUs (Intel Xeon).", "r²SCAN-D3 single point, 6 cells to a run: 95 s on 16 vCPUs (AMD EPYC)."]}